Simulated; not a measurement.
{"property": "how strain changes a point defect's energies", "host": "α-quartz", "formula": "SiO2", "defect": "C on a site of Si paired with an interstitial O", "symbol": "C_Si–O_i", "method": "Plane-wave PAW DFT, in a supercell of 144 sites with one k-point away from Γ, Gaussian smearing of 0.01 eV and no symmetry, at 0 K and without vibrations, dispersion or spin–orbit coupling. Each charge starts from its own lowest site, structure and spin, which a search of many sites, rebonded shapes and random moves had found in r²SCAN and HSE06, without strain and with an older build. HSE06 relaxed the atoms to 0.005 eV/Å without strain, and to 0.01 at each strain of the series. DD-r²SCAN and r²SCAN each moved the atoms again, without strain. Each method has its own lattice and elastic constants, and its cutoff's middle is 510 eV in HSE06, 570 eV in DD-r²SCAN and 570 eV in r²SCAN. DD-r²SCAN is a dielectric-dependent global hybrid on r²SCAN, whose 41.7% of exact exchange is the inverse of r²SCAN's optical permittivity. G₀W₀ gives only the slope of the host's gap, on r²SCAN's orbitals and lattice and among 4×4×2 k-points, and warned that its gap or screening isn't converged. Each relaxed cell was searched for lower electronic states, with an open shell's net spin held. A strained one starts from the unstrained structure and magnetic order, so another form may come lower under strain. Dipoles come from the stress less the perfect supercell's, averaged over the defect's own symmetry. Charged formation energies have Kumagai and Oba's correction, with r²SCAN's static permittivity and its slope in the strain. Their dipoles take the band edge's own slope, in place of the program's estimated offset.", "known_error": "Against measurements, and as a share of their mean size, HSE06 missed the volumes of 12 dopants in Si, Ge, GaAs and diamond by 20% on average, the pressure shifts of 16 levels in Si, Ge, GaAs and InP by 19%, and the traceless dipoles of 6 defects in Si and diamond by 26%, with every clear sign right. Most of those levels' shifts are largely the band's own. No other host was checked, and so no oxide or nitride.", "definitions": "Strain and stress are positive in tension. The conventional cell's a lies along x and its b in the plane of x and y, and tensors are listed as xx, yy, zz, yz, xz and xy. The elastic dipole is minus the formation energy's slope in the strain, with the atoms' chemical potentials fixed. The relaxation volume is that energy's slope in the pressure, where 1 Å³ is 6.24 meV/GPa. It's the crystal's change of volume at a fixed number of sites. An atom's listed neighbours are only its nearest, and may leave out bonds that are over about a tenth longer. A charged defect's values depend on where its electrons go, and have the Fermi level tied to the valence band's top unless they name the conduction band. Where a strain splits either edge, dipoles and slopes take its mean, while the series takes the highest valence state and the lowest conduction one. Under biaxial strain the crystal is a film on the named plane with a free face, and under uniaxial stress a bar along the named direction with free sides, both by linear elasticity. Slopes are for the printed orientation under each equivalent plane or direction. The series takes at each sign the one that lowers the energy most, as if the defect could turn. Each charge is oriented and turned by itself, so the difference of two charges' printed slopes needn't be a level's. The values hold only for the printed form and its copies under the host's symmetry. Any form on an unlike site or along an unlike bond wasn't strained, though it can lie close in energy and have slopes of the other sign.", "notes": ["In this host relaxation volumes, and the slopes that follow from them, can depend on the supercell's size. In r²SCAN a larger supercell changed 5 of 14 tested states' relaxation volumes in this host by 12 to 26%.", "A charged state's volume from the pressure series' energies is rough in this host. A level that involves a strongly relaxed state can depend on the cell. ", "By the search it can also take the charge -2 and +2, at which it wasn't strained.", "All the methods share a supercell and k-point that needn't have the host's symmetry. Where an unpaired electron has nearly equal orbitals to choose from, that can pick one or turn the dipole.", "At a biaxial strain of +2% in HSE06, the charge +1 may have changed its form, as an atom moved 0.32 Å."], "host_crystal": {"space_group": "P3_221", "a_b_c_Å": {"HSE06": [4.982, 4.982, 5.467], "DD-r²SCAN": [4.904, 4.904, 5.392], "r²SCAN": [4.919, 4.919, 5.416]}, "volume_per_atom_Å3": {"HSE06": 13.06, "DD-r²SCAN": 12.48, "r²SCAN": 12.61}, "bulk_modulus_GPa": {"HSE06": 32, "DD-r²SCAN": 36, "r²SCAN": 38}, "elastic_constants_in_HSE06_GPa": {"C11": 87, "C12": -3, "C13": 7, "C14": 20, "C24": -20, "C33": 94, "C44": 55, "C56": 20, "C66": 45}, "band_gap_eV": {"HSE06": 7.7, "DD-r²SCAN": 10.63, "r²SCAN": 6.61}, "gap_under_pressure_meV_per_GPa": {"HSE06": 105.0, "DD-r²SCAN": 129.0, "r²SCAN": 93.1, "G₀W₀": 77.2}, "dipole_to_add_per_unit_charge_for_the_conduction_band_in_HSE06_eV": [3.5, 3.5, 3.0, 0.0, 0.0, 0.0]}, "states": [{"charge": 1, "net_spin_μB": 1, "structure_in_HSE06": {"point_group_within_0.04_Å": "1", "in_words": "One C lies between the sites, with 3 O at 1.27 to 1.28 Å. One O lies between the sites, with 1 O at 1.32 Å. A site of Si, which in the perfect crystal has 4 neighbours at a mean 1.61 Å, is empty, with 1 O at 1.40 Å and 3 O at 1.61 to 1.67 Å from its middle. The host's other largest moves are O by 0.57 Å, O by 0.55 Å and O by 0.38 Å. The largest moments, in μB, are 0.69 on O and 0.27 on O.", "nearest_atoms_Å": ["O 1.42 0.97 0.36", "C -1.01 -0.67 -0.43", "O -0.39 -1.46 -1.21", "O -1.13 0.57 -0.72", "O 1.10 -0.21 0.85", "O -1.54 -1.12 0.64", "O -2.38 0.56 2.64"]}, "Bader_charges_and_volumes_in_HSE06": "C +2.50 e and 2.6 Å³; O -0.15 e and 14.4 Å³; the perfect host's O -1.68 e and 18.2 Å³; the perfect host's Si +3.35 e and 2.7 Å³", "elastic_dipole_eV": {"HSE06": [1.7, -5.3, -2.1, 1.3, 5.6, 6.2], "DD-r²SCAN": [1.6, -4.7, -1.9, 1.0, 5.6, 6.2], "r²SCAN": [1.8, -4.0, -1.5, 0.7, 5.3, 5.9]}, "relaxation_volume_Å3": {"HSE06": -9.5, "DD-r²SCAN": -7.3, "r²SCAN": -5.0}, "relaxation_volume_with_the_Fermi_level_at_the_conduction_band_Å3": {"HSE06": 7.4, "DD-r²SCAN": 13.4, "r²SCAN": 9.9}, "slopes_of_the_formation_energy": {"meV_per_%_of_biaxial_strain": {"(0 0 1)": {"HSE06": 33, "DD-r²SCAN": 27, "r²SCAN": 18}}, "meV_per_%_of_strain_under_uniaxial_stress": {"[1 0 0]": {"HSE06": -16, "DD-r²SCAN": -20, "r²SCAN": -23}, "[1 1 0]": {"HSE06": -6, "DD-r²SCAN": -14, "r²SCAN": -20}, "[0 1 0]": {"HSE06": 69, "DD-r²SCAN": 69, "r²SCAN": 66}}}}, {"charge": 0, "net_spin_μB": 0, "structure_in_HSE06": {"point_group_within_0.1_Å": "1", "in_words": "One C has 4 O at 1.37 to 1.40 Å, and lies 0.40 Å from a site of Si, which in the perfect crystal has 4 neighbours at a mean 1.61 Å. One O has 1 O at 1.42 Å and 1 Si at 1.66 Å, and lies 0.57 Å from a site of O, which in the perfect crystal has 2 neighbours at a mean 1.61 Å. One O lies between the sites, with 1 C at 1.40 Å and 1 O at 1.42 Å. The host's other largest moves are O by 0.42 Å, O by 0.36 Å, O by 0.34 Å and O by 0.34 Å.", "nearest_atoms_Å": ["C 0.75 -0.77 -0.53", "O -0.81 0.23 0.87", "O 0.08 0.42 -0.22", "O -0.17 -1.71 -0.91", "O 1.48 -1.22 0.55", "O 1.56 -0.34 -1.55", "Si -0.71 1.63 1.75", "O 0.64 -3.02 2.38"]}, "Bader_charges_and_volumes_in_HSE06": "C +2.29 e and 2.2 Å³; O -0.81 e and 15.2 Å³; O -0.60 e and 11.9 Å³", "elastic_dipole_eV": {"HSE06": [2.4, -7.7, -0.1, 3.9, -6.5, -4.4], "DD-r²SCAN": [2.9, -7.6, 0.3, 4.2, -7.0, -4.1], "r²SCAN": [2.8, -6.5, 0.6, 4.0, -6.7, -3.7]}, "relaxation_volume_Å3": {"HSE06": -9.7, "DD-r²SCAN": -7.1, "r²SCAN": -5.0}, "slopes_of_the_formation_energy": {"meV_per_%_of_biaxial_strain": {"(0 0 1)": {"HSE06": 53, "DD-r²SCAN": 48, "r²SCAN": 39}}, "meV_per_%_of_strain_under_uniaxial_stress": {"[1 0 0]": {"HSE06": -13, "DD-r²SCAN": -23, "r²SCAN": -24}, "[1 1 0]": {"HSE06": 63, "DD-r²SCAN": 58, "r²SCAN": 53}, "[0 1 0]": {"HSE06": 26, "DD-r²SCAN": 26, "r²SCAN": 19}}}}], "levels": [{"transition": "(+1/0)", "above_the_valence_band_eV": {"HSE06": 1.75, "DD-r²SCAN": 3.47, "r²SCAN": 0.95}, "growth_of_its_distance_from_the_valence_band_meV_per_GPa": {"HSE06": -1, "DD-r²SCAN": 1, "r²SCAN": 0}, "growth_of_its_distance_from_the_conduction_band_meV_per_GPa": {"HSE06": 106, "DD-r²SCAN": 128, "r²SCAN": 93}}], "agreement_of_the_methods": "Each of the defect's volumes and slopes has 3 methods. Of the 12 that aren't close to zero, they agree on every sign, and their range is a median 37% of the largest size. With r²SCAN in a supercell of 288 sites with its own shape and k-point, the relaxation volume of the charge +1 is -3.7 Å³ against -5.0, which differs by 10% of the host's volume per atom. Its dipole's components change by up to 0.5 eV and its principal values by 0.7, of at most 8.5. With r²SCAN in a supercell of 288 sites with its own shape and k-point, the relaxation volume of the charge 0 is -5.8 Å³ against -5.0, which differs by 7% of the host's volume per atom. Its dipole's components change by up to 0.3 eV and its principal values by 0.4, of at most 10.2.", "series_in_HSE06": {"hydrostatic_pressure": {"volume_change_%": [-1.5, 0.0, 1.5], "pressure_GPa": [0.52, 0.0, -0.45], "band_gap_eV": [7.754, 7.702, 7.649], "charge_+1": {"change_in_formation_energy_meV": [-25, 0, 34], "the_same_at_the_conduction_band_meV": [27, 0, -20], "mean_distance_from_C_to_its_3_nearest_O_Å": [1.275, 1.275, 1.275], "mean_distance_from_O_to_its_1_nearest_O_Å": [1.319, 1.32, 1.321]}, "charge_0": {"change_in_formation_energy_meV": [-28, 0, 32], "mean_distance_from_C_to_its_4_nearest_O_Å": [1.38, 1.38, 1.381], "mean_distance_from_O_to_its_1_nearest_O_Å": [1.417, 1.418, 1.419], "mean_distance_from_O_to_its_1_nearest_C_Å": [1.399, 1.4, 1.401]}, "(+1/0)_above_the_valence_band_eV": [1.752, 1.755, 1.754]}, "biaxial_strain_on_(0 0 1)": {"strain_%": [-2.0, -1.0, 0.0, 1.0, 2.0], "stress_GPa": [-1.82, -0.88, 0.0, 0.78, 1.53], "volume_change_per_unit_strain": 1.85, "band_gap_eV": [7.834, 7.768, 7.702, 7.633, 7.55], "rise_of_the_valence_top_beyond_its_mean_slope_meV": [-1, -1, 0, 4, 21], "charge_+1": {"change_in_formation_energy_meV": [-51, -29, 0, 38, 86], "the_same_at_the_conduction_band_meV": [81, 37, 0, -31, -66], "mean_distance_from_C_to_its_3_nearest_O_Å": [1.275, 1.275, 1.275, 1.275, 1.274], "mean_distance_from_O_to_its_1_nearest_O_Å": [1.318, 1.319, 1.32, 1.321, 1.322]}, "charge_0": {"change_in_formation_energy_meV": [-99, -52, 0, 57, 122], "mean_distance_from_C_to_its_4_nearest_O_Å": [1.379, 1.38, 1.38, 1.381, 1.381], "mean_distance_from_O_to_its_1_nearest_O_Å": [1.417, 1.417, 1.418, 1.419, 1.42], "mean_distance_from_O_to_its_1_nearest_C_Å": [1.398, 1.399, 1.4, 1.401, 1.402]}, "(+1/0)_above_the_valence_band_eV": [1.707, 1.732, 1.755, 1.774, 1.791]}, "uniaxial_stress_along_[1 0 0]_unless_another_is_named": {"strain_%": [-1.0, 0.0, 1.0], "stress_GPa": [-0.8, 0.0, 0.8], "volume_change_per_unit_strain": 0.89, "band_gap_eV": [7.733, 7.702, 7.657], "rise_of_the_valence_top_beyond_its_mean_slope_meV": [0, 0, 13], "charge_+1": {"direction": ["[0 1 0]", null, "[1 0 0]"], "change_in_formation_energy_meV": [-66, 0, -4], "the_same_at_the_conduction_band_meV": [-35, 0, -49], "mean_distance_from_C_to_its_3_nearest_O_Å": [1.275, 1.275, 1.275], "mean_distance_from_O_to_its_1_nearest_O_Å": [1.32, 1.32, 1.321]}, "charge_0": {"direction": ["[1 1 0]", null, "[1 0 0]"], "change_in_formation_energy_meV": [-59, 0, -10], "mean_distance_from_C_to_its_4_nearest_O_Å": [1.38, 1.38, 1.38], "mean_distance_from_O_to_its_1_nearest_O_Å": [1.417, 1.418, 1.418], "mean_distance_from_O_to_its_1_nearest_C_Å": [1.4, 1.4, 1.4]}, "(+1/0)_above_the_valence_band_eV": [1.762, 1.755, 1.748]}}, "run_times": ["HSE06 relaxation and search for lower states of the perfect supercell, in the DFT code (144 atoms): 24 s on one H200.", "HSE06 relaxation and search for lower states, in the DFT code, 2 runs (145 atoms): 1,913 to 2,204 s each on 8 vCPUs (AMD EPYC 9755).", "HSE06 relaxations and searches for lower states under strain of the perfect supercell, in the DFT code, 2 runs (144 atoms): 36 to 37 s each on one H100.", "HSE06 relaxations and searches for lower states under strain of the perfect supercell, in the DFT code, 3 runs (144 atoms): 38 to 68 s each on one H200.", "HSE06 relaxations and searches for lower states under strain, in the DFT code, 2 runs (145 atoms): 7,435 to 10,967 s each on 8 vCPUs (Intel Xeon).", "DD-r²SCAN relaxation and search for lower states of the perfect supercell, in the DFT code (144 atoms): 47 s on one H200.", "DD-r²SCAN relaxation and search for lower states, in the DFT code, 2 runs (145 atoms): 43 to 49 s each on one H100.", "r²SCAN relaxation and search for lower states of the perfect supercell, in the DFT code (144 atoms): 97 s on 8 vCPUs (AMD EPYC).", "r²SCAN relaxation and search for lower states, in the DFT code, 2 runs (145 atoms): 118 to 227 s each on 8 vCPUs (Intel Xeon).", "r²SCAN relaxation and search for lower states of the perfect supercell, in the DFT code (288 atoms): 246 s on 16 vCPUs (AMD EPYC).", "r²SCAN relaxation and search for lower states, in the DFT code, 2 runs (289 atoms): 361 to 548 s each on 16 vCPUs (AMD EPYC, Intel Xeon)."]}